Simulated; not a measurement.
{"material": "P6₃cm GdInO₃(10-10) on P2₁2₁2₁ KAs(001)", "family": "junctions of semiconductors and insulators", "design": {"substrate": "KAs", "film": "GdInO3", "fit": 1}, "method": "One abrupt interface between two stoichiometric slabs in vacuum, at 0 K, with the film strained to the substrate. Indices are on the axes of each space group's standard setting. Each crystal was relaxed beforehand in r²SCAN+rVV10 in VASP. The learned potential PET-MAD ranked its faces and endings, and with D3 chose the arrangement, and but for magnetic metals and some other magnets set the film's thinning and inner displacements and each slab's far face, which DFT holds as they are. r²SCAN+rVV10 in our DFT code (PAW, 480 eV, dipole correction) relaxed up to 6 Å on each side of the interface, and the same atoms of each slab alone, for up to three pairs of endings. The values are those of the pair with the highest work of separation less the cost of its two cuts, which is the potential's less what the bare slabs gain in DFT. Band edges are those of the unstrained bulk crystals in HSE06, plus any spin–orbit shift from r²SCAN in VASP, lined up by the atoms' potentials in each slab's middle, and followed to the interface along any field there.", "check_against_measurements": {"summary": "The valence offsets were compared with published measurements on 103 pairs, whatever face was measured, and the conduction offsets on 40, many of them derived from measured gaps. They were 0.91 and 0.93 eV off (root mean square). Half of the valence offsets were within 0.38 eV, but 19 missed by over 1 eV, and the worst by 3.9 eV. Sorted afterwards, those with a face that is said to be made neutral by a partly filled plane, or with a warning of a field, did no better than predicting no change, and those with a gap of over 6 eV were about 1.2 eV off. The work and the dipole are unchecked. About a fifth of the library was added after this comparison: most of its magnets, ordered alloys and semimetals, every crystal of over 24 atoms, and those with Pr, Nd or a noble gas.", "properties": {"valence offset": {"bar": "missed, with a mean error in a change of 0.92 eV, against a bar of 0.35 and 1.76 for predicting no change", "least_change_taken_as_resolved": "0.95 eV"}, "conduction offset": {"bar": "missed, with a mean error in a change of 0.70 eV, against a bar of 0.35 and 1.42 for predicting no change", "least_change_taken_as_resolved": "0.95 eV"}}}, "known_limit": "Where our DFT code holds a lanthanide's 4f shell in the core, it uses pslibrary's PAW files with an added f projector. That projector was set by agreement with VASP, so a repeat in VASP isn't wholly independent.", "warnings": ["The 4f electrons of Gd are held in the core, as for a trivalent atom, by pslibrary's PAW files with an added f projector that was set by agreement with VASP.", "Only those faces of GdInO₃ that have small cells were tried, so it may have one of lower energy.", "Nothing tests how far the two crystals would react in time, or whether this interface could be grown. Other faces, endings or oxygen contents can give very different values."], "substrate": {"formula": "KAs", "space_group": "P2_12_12_1", "lattice_lengths_A": [6.401, 6.633, 11.551], "face": "(001)", "cells_in_the_ending": 1, "outer_planes_before_relaxing": "K, As at 1.2 Å, K at 1.5 Å, As at 2.1 Å", "on_the_relaxed_bare_face": "each element's outermost atom lies at a depth of 0.0 Å for K and 1.0 Å for As", "hse06_gap_eV": 1.35, "r2scan_rvv10_gap_without_spin_orbit_coupling_eV": 1.0, "spin_orbit_coupling_included": true, "bare_ionisation_energy_eV": 2.16, "bare_electron_affinity_eV": 0.81}, "film": {"formula": "GdInO3", "space_group": "P6_3cm", "lattice_lengths_A": [6.323, 6.323, 12.297], "face": "(10-10)", "cells_in_the_ending": 1, "outer_planes_before_relaxing": "Gd₂In₂O₄, O₂ at 0.3 Å, Gd₂In₂O₆ at 2.0 Å", "on_the_relaxed_bare_face": "each element's outermost atom lies at a depth of 0.0 Å for O, 0.2 Å for In and 0.2 Å for Gd", "note": "The lattice lengths are the unstrained crystal's, and the bare levels the strained film's.", "hse06_gap_eV": 3.54, "r2scan_rvv10_gap_without_spin_orbit_coupling_eV": 2.57, "spin_orbit_coupling_included": true, "bare_ionisation_energy_eV": 6.41, "bare_electron_affinity_eV": 2.87}, "fit": "1 cell of GdInO₃(10-10) on 2 of KAs(001), with [1-210] along [010], in 84.9 Å² and 184 atoms; the film is strained by +4.9% and +4.1% in the plane and −3.5% along its normal", "values": {"valence_offset_eV": -2.42, "conduction_offset_eV": -0.23, "work_of_separation_J_per_m2": 0.93, "shortest_distance_across_A": 2.5, "interface_dipole_eV": 1.83, "alignment": "staggered (type II), with the lower conduction edge in GdInO₃ and the higher valence edge in KAs"}, "standard_errors": {"valence_offset_eV": 0.01, "conduction_offset_eV": 0.01, "interface_dipole_eV": 0.01, "shortest_distance_across_A": 0.01}, "definitions": {"valence_offset_eV": "The film's valence edge less the substrate's.", "conduction_offset_eV": "The film's conduction edge less the substrate's.", "work_of_separation_J_per_m2": "The energy to part the interface into two relaxed slabs, with the film still strained.", "shortest_distance_across_A": "The shortest distance between an atom of the substrate and one of the film.", "interface_dipole_eV": "How far joining raises the film's levels against the substrate's, from where a common vacuum level puts them.", "standard_errors": "Rough allowances for tied endings, a field in a slab, charge in r²SCAN's bands or a semimetal's gap on the k-mesh. They aren't statistical, and leave out the method's own error."}, "search": ["the learned potential PET-MAD, with D3's dispersion, relaxed 96 placings of 3 pairs of endings, and has a work of separation of 1.00 J/m² for this one", "KAs ends, before relaxing and in one cell of its face, in K, As at 1.2 Å, K at 1.5 Å, As at 2.1 Å", "GdInO₃ ends, before relaxing and in one cell of its face, in Gd₂In₂O₄, O₂ at 0.3 Å, Gd₂In₂O₆ at 2.0 Å", "the potential has no spin, and was given Y in place of Gd"], "other_endings": ["in the same DFT with GdInO₃ ending in Gd₂In₂O₆, Gd₂In₂O₄ at 1.8 Å, O₂ at 2.0 Å, which ranks 0.00 J/m² behind: valence offset −2.41 eV, conduction offset −0.21 eV, dipole +1.81 eV and work of separation 0.92 J/m², with a bare ionisation energy of 6.38 eV for GdInO₃ and O–K nearest across (its joined cell's furthest atom, of K, moved 0.71 Å)", "in the same DFT with GdInO₃ ending in Gd₂In₂O₄, O₂ at 0.3 Å, Gd₂In₂O₄ at 1.9 Å, O₂ at 2.1 Å, which ranks 0.00 J/m² behind: valence offset −2.39 eV, conduction offset −0.20 eV, dipole +1.80 eV and work of separation 0.92 J/m², with a bare ionisation energy of 6.36 eV for GdInO₃ and O–K nearest across (its joined cell's furthest atom, of K, moved 0.70 Å)", "another pair of endings ties with the first, in this ranking or in the potential's alone, so its values could have come first"], "bonding": "shortest distance across 2.50 Å (O–K, the film's atom first); contacts within 1.17 times their covalent radii and 0.7 Å of both atoms' shortest: O–K 8.2 per nm² at 2.50–3.00 Å, In–As 2.4 per nm² at 2.78–3.04 Å, In–K 1.2 per nm² at 3.29 Å, Gd–As 2.4 per nm² at 3.42–3.56 Å", "structure": {"cell_A": [[0.0, 6.633, 0.0], [-12.803, 0.0, 0.0], [0.0, 0.0, 56.0]], "symbols": "K As K As As K As K K As K As As K As K K As K As As K As K K As K As As K As K K As K As As K As K K As K As As K As K K As K As As K As K K As K As As K As K O O Gd Gd In In O O O O Gd Gd In In O O O O O O O O Gd Gd O O In In O O O O In In Gd Gd O O O O Gd Gd In In O O O O O O O O Gd Gd In In O O O O O O In In Gd Gd O O O O Gd Gd In In O O O O O O O O Gd Gd O O In In O O O O In In Gd Gd O O O O Gd Gd In In O O O O O O O O Gd Gd O O In In O O", "substrate_atoms": 64, "positions_from_the_learned_potential_A": [[-2.21, 2.47, 6.65], [-5.35, 2.15, 7.73], [-0.42, 5.92, 8.12], [-3.74, 0.42, 8.57], [-0.57, 2.9, 9.44], [-3.79, 4.04, 9.96], [-2.11, 1.17, 10.32], [-5.29, 0.99, 11.48], [-1.09, 4.33, 12.33], [-4.29, 4.49, 13.49], [-2.58, 0.72, 13.84], [-5.81, 6.21, 14.43], [-2.61, 3.74, 15.18], [-5.78, 2.6, 15.76], [-1.09, 5.46, 16.12], [-4.29, 5.62, 17.28], [-2.11, 2.3, 18.1], [-5.31, 2.14, 19.26], [-0.62, 5.91, 19.62], [-3.79, 0.42, 20.2], [-0.59, 2.9, 20.96], [-3.82, 4.04, 21.54], [-2.11, 1.17, 21.89], [-5.31, 1.01, 23.06], [-1.11, 3.97, 24.02], [-4.28, 4.24, 25.11], [-2.67, 0.63, 25.29], [-5.86, 6.08, 25.78], [-2.72, 3.54, 26.89], [-6.02, 2.56, 27.74], [-1.12, 5.46, 27.48], [-4.07, 5.98, 28.4], [-8.61, 2.47, 6.65], [-11.75, 2.15, 7.73], [-6.82, 5.92, 8.12], [-10.14, 0.42, 8.57], [-6.97, 2.9, 9.44], [-10.19, 4.04, 9.96], [-8.52, 1.17, 10.32], [-11.7, 0.99, 11.48], [-7.49, 4.33, 12.33], [-10.69, 4.49, 13.49], [-8.98, 0.72, 13.84], [-12.21, 6.21, 14.43], [-9.01, 3.74, 15.18], [-12.18, 2.6, 15.76], [-7.49, 5.46, 16.12], [-10.69, 5.62, 17.28], [-8.52, 2.3, 18.1], [-11.71, 2.14, 19.26], [-7.02, 5.91, 19.62], [-10.2, 0.42, 20.2], [-7.0, 2.9, 20.96], [-10.22, 4.04, 21.54], [-8.51, 1.17, 21.89], [-11.72, 1.01, 23.06], [-7.52, 4.0, 24.05], [-10.63, 4.22, 25.21], [-9.03, 0.66, 25.39], [-12.26, 6.0, 25.8], [-9.02, 3.65, 27.02], [-12.57, 2.42, 27.76], [-7.32, 5.54, 27.61], [-10.43, 6.09, 28.39], [-11.3, 1.19, 49.33], [-4.9, 4.3, 49.33], [-3.42, 6.01, 49.12], [-9.82, 6.11, 49.12], [-0.56, 1.31, 49.17], [-6.96, 4.18, 49.17], [-1.09, 5.92, 49.35], [-7.49, 6.2, 49.35], [-2.61, 1.6, 49.18], [-9.01, 3.89, 49.18], [-10.37, 2.74, 47.7], [-3.97, 2.75, 47.7], [-6.9, 0.6, 47.66], [-0.5, 4.88, 47.66], [-6.5, 2.68, 47.63], [-0.1, 2.8, 47.62], [-9.12, 0.76, 47.51], [-2.72, 4.73, 47.51], [-4.72, 0.41, 47.65], [-11.12, 5.07, 47.65], [-9.09, 3.8, 45.99], [-2.68, 1.68, 45.99], [-9.93, 6.02, 45.82], [-3.53, 6.09, 45.81], [-7.2, 5.99, 45.91], [-0.82, 6.12, 45.91], [-6.91, 3.85, 45.86], [-0.51, 1.63, 45.86], [-4.78, 3.92, 45.73], [-11.18, 1.57, 45.72], [-11.18, 4.91, 44.28], [-4.78, 0.64, 44.27], [-0.53, 4.96, 44.14], [-6.93, 0.51, 44.14], [-3.52, 2.77, 44.14], [-9.92, 2.72, 44.14], [-0.85, 2.82, 44.14], [-7.25, 2.65, 44.14], [-2.7, 5.0, 44.01], [-9.09, 0.45, 44.01], [-10.4, 6.07, 42.38], [-3.99, 6.07, 42.38], [-6.92, 3.83, 42.38], [-0.52, 1.65, 42.38], [-6.54, 5.98, 42.38], [-0.14, 6.15, 42.38], [-9.09, 3.98, 42.38], [-2.69, 1.45, 42.38], [-4.77, 3.72, 42.38], [-11.18, 1.81, 42.38], [-9.1, 0.44, 40.75], [-2.7, 5.0, 40.75], [-9.92, 2.72, 40.62], [-3.52, 2.77, 40.62], [-6.93, 0.51, 40.62], [-0.53, 4.96, 40.62], [-7.25, 2.65, 40.62], [-0.85, 2.82, 40.62], [-4.78, 0.64, 40.49], [-11.18, 4.9, 40.49], [-11.18, 1.59, 38.99], [-4.78, 3.95, 38.99], [-0.53, 1.64, 38.86], [-6.93, 3.83, 38.86], [-3.52, 6.09, 38.86], [-9.92, 6.03, 38.86], [-0.85, 6.14, 38.86], [-7.25, 5.97, 38.86], [-2.7, 1.68, 38.73], [-9.09, 3.76, 38.73], [-10.4, 2.76, 37.1], [-3.99, 2.76, 37.1], [-6.92, 0.51, 37.1], [-0.52, 4.96, 37.1], [-6.54, 2.66, 37.1], [-0.14, 2.83, 37.1], [-9.09, 0.67, 37.1], [-2.69, 4.77, 37.1], [-4.77, 0.4, 37.1], [-11.18, 5.13, 37.1], [-9.1, 3.76, 35.47], [-2.7, 1.68, 35.46], [-9.92, 6.03, 35.33], [-3.52, 6.08, 35.34], [-7.25, 5.97, 35.34], [-0.85, 6.14, 35.34], [-6.93, 3.83, 35.33], [-0.53, 1.64, 35.33], [-4.78, 3.96, 35.21], [-11.18, 1.59, 35.2], [-11.19, 4.89, 33.74], [-4.78, 0.6, 33.74], [-0.52, 4.96, 33.59], [-6.92, 0.52, 33.61], [-3.53, 2.78, 33.67], [-9.93, 2.7, 33.66], [-0.84, 2.83, 33.57], [-7.21, 2.65, 33.57], [-2.7, 5.02, 33.48], [-9.1, 0.48, 33.48], [-10.41, 6.04, 31.86], [-3.97, 6.08, 31.88], [-6.87, 3.84, 31.8], [-0.49, 1.63, 31.81], [-6.51, 5.98, 31.82], [-0.14, 6.14, 31.81], [-9.07, 4.08, 31.96], [-2.71, 1.43, 31.94], [-4.73, 3.72, 31.84], [-11.14, 1.78, 31.81], [-9.15, 0.55, 30.29], [-2.72, 4.96, 30.36], [-9.76, 2.82, 30.34], [-3.38, 2.75, 30.34], [-7.43, 2.73, 30.13], [-1.03, 2.69, 30.09], [-7.04, 0.64, 30.2], [-0.59, 4.78, 30.13], [-4.93, 1.06, 30.01], [-11.27, 4.52, 30.18]], "relaxed_positions_A": [[-2.21, 2.47, 6.65], [-5.35, 2.15, 7.73], [-0.42, 5.92, 8.12], [-3.74, 0.42, 8.57], [-0.57, 2.9, 9.44], [-3.79, 4.04, 9.96], [-2.11, 1.17, 10.32], [-5.29, 0.99, 11.48], [-1.09, 4.33, 12.33], [-4.29, 4.49, 13.49], [-2.58, 0.72, 13.84], [-5.81, 6.21, 14.43], [-2.61, 3.74, 15.18], [-5.78, 2.6, 15.76], [-1.09, 5.46, 16.12], [-4.29, 5.62, 17.28], [-2.11, 2.3, 18.1], [-5.31, 2.14, 19.26], [-0.62, 5.91, 19.62], [-3.79, 0.42, 20.2], [-0.59, 2.9, 20.96], [-3.82, 4.04, 21.54], [-2.11, 1.17, 21.89], [-5.31, 1.01, 23.06], [-1.15, 3.98, 24.0], [-4.29, 4.23, 25.14], [-2.66, 0.62, 25.25], [-5.86, 6.07, 25.8], [-2.7, 3.53, 26.9], [-6.02, 2.52, 27.72], [-1.1, 5.47, 27.47], [-4.03, 6.0, 28.37], [-8.61, 2.47, 6.65], [-11.75, 2.15, 7.73], [-6.82, 5.92, 8.12], [-10.14, 0.42, 8.57], [-6.97, 2.9, 9.44], [-10.19, 4.04, 9.96], [-8.52, 1.17, 10.32], [-11.7, 0.99, 11.48], [-7.49, 4.33, 12.33], [-10.69, 4.49, 13.49], [-8.98, 0.72, 13.84], [-12.21, 6.21, 14.43], [-9.01, 3.74, 15.18], [-12.18, 2.6, 15.76], [-7.49, 5.46, 16.12], [-10.69, 5.62, 17.28], [-8.52, 2.3, 18.1], [-11.71, 2.14, 19.26], [-7.02, 5.91, 19.62], [-10.2, 0.42, 20.2], [-7.0, 2.9, 20.96], [-10.22, 4.04, 21.54], [-8.51, 1.17, 21.89], [-11.72, 1.01, 23.06], [-7.53, 3.98, 24.04], [-10.59, 4.2, 25.25], [-8.99, 0.65, 25.37], [-12.24, 5.97, 25.77], [-9.01, 3.63, 27.07], [-12.58, 2.41, 27.74], [-7.31, 5.52, 27.67], [-10.44, 6.12, 28.36], [-11.29, 1.2, 49.39], [-4.89, 4.31, 49.39], [-3.41, 6.02, 49.17], [-9.81, 6.13, 49.18], [-0.55, 1.32, 49.22], [-6.95, 4.19, 49.22], [-1.08, 5.93, 49.4], [-7.48, 6.22, 49.4], [-2.6, 1.61, 49.24], [-9.0, 3.9, 49.24], [-10.36, 2.75, 47.76], [-3.96, 2.77, 47.76], [-6.89, 0.62, 47.71], [-0.49, 4.9, 47.71], [-6.49, 2.7, 47.68], [-0.09, 2.82, 47.67], [-9.11, 0.77, 47.56], [-2.72, 4.75, 47.56], [-4.71, 0.43, 47.7], [-11.11, 5.09, 47.71], [-9.08, 3.82, 46.04], [-2.67, 1.7, 46.05], [-9.92, 6.04, 45.87], [-3.52, 6.11, 45.87], [-7.2, 6.01, 45.97], [-0.81, 6.14, 45.96], [-6.9, 3.86, 45.91], [-0.5, 1.64, 45.91], [-4.77, 3.93, 45.78], [-11.17, 1.58, 45.78], [-11.17, 4.92, 44.33], [-4.77, 0.65, 44.32], [-0.52, 4.97, 44.19], [-6.92, 0.53, 44.19], [-3.52, 2.78, 44.2], [-9.91, 2.73, 44.19], [-0.85, 2.84, 44.19], [-7.24, 2.66, 44.19], [-2.69, 5.01, 44.07], [-9.09, 0.46, 44.06], [-10.39, 6.09, 42.43], [-3.98, 6.09, 42.43], [-6.91, 3.84, 42.43], [-0.51, 1.66, 42.43], [-6.53, 5.99, 42.43], [-0.14, 6.16, 42.43], [-9.09, 4.0, 42.43], [-2.68, 1.47, 42.43], [-4.76, 3.73, 42.43], [-11.17, 1.83, 42.43], [-9.09, 0.46, 40.8], [-2.69, 5.01, 40.8], [-9.91, 2.73, 40.67], [-3.51, 2.78, 40.67], [-6.92, 0.53, 40.67], [-0.52, 4.97, 40.67], [-7.24, 2.66, 40.67], [-0.85, 2.84, 40.67], [-4.77, 0.65, 40.54], [-11.17, 4.92, 40.54], [-11.17, 1.6, 39.05], [-4.77, 3.97, 39.04], [-0.52, 1.66, 38.91], [-6.92, 3.84, 38.91], [-3.52, 6.1, 38.91], [-9.91, 6.05, 38.91], [-0.85, 6.15, 38.91], [-7.24, 5.98, 38.91], [-2.69, 1.69, 38.78], [-9.09, 3.78, 38.78], [-10.39, 2.77, 37.15], [-3.98, 2.77, 37.15], [-6.91, 0.52, 37.15], [-0.51, 4.98, 37.15], [-6.53, 2.67, 37.15], [-0.14, 2.84, 37.15], [-9.09, 0.68, 37.15], [-2.68, 4.78, 37.15], [-4.76, 0.41, 37.15], [-11.17, 5.14, 37.15], [-9.09, 3.78, 35.52], [-2.69, 1.7, 35.52], [-9.91, 6.05, 35.39], [-3.51, 6.1, 35.39], [-7.24, 5.98, 35.39], [-0.85, 6.15, 35.39], [-6.92, 3.84, 35.39], [-0.52, 1.66, 35.39], [-4.77, 3.97, 35.26], [-11.17, 1.6, 35.26], [-11.2, 4.88, 33.79], [-4.79, 0.64, 33.79], [-0.52, 4.98, 33.61], [-6.92, 0.53, 33.63], [-3.5, 2.8, 33.68], [-9.9, 2.71, 33.67], [-0.85, 2.83, 33.61], [-7.23, 2.67, 33.62], [-2.68, 5.03, 33.51], [-9.08, 0.49, 33.5], [-10.43, 6.05, 31.86], [-4.0, 6.1, 31.87], [-6.86, 3.83, 31.83], [-0.48, 1.64, 31.84], [-6.51, 5.97, 31.86], [-0.13, 6.14, 31.83], [-9.05, 4.1, 31.96], [-2.69, 1.44, 31.95], [-4.73, 3.72, 31.86], [-11.14, 1.79, 31.83], [-9.15, 0.53, 30.29], [-2.7, 4.96, 30.38], [-9.74, 2.82, 30.31], [-3.38, 2.75, 30.31], [-7.4, 2.68, 30.18], [-1.01, 2.69, 30.1], [-7.04, 0.58, 30.17], [-0.59, 4.79, 30.11], [-4.92, 0.99, 30.06], [-11.26, 4.55, 30.18]], "largest_force_eV_per_A": 0.044}, "notes_on_the_results": {"warnings": ["In the slab of GdInO₃, the elements' potentials have shifted from the bulk's by amounts that differ by 0.31 eV, and their mean places its edges."]}, "run_times": ["structure search with the learned potential PET-MAD and D3 (184 atoms): 1,048 s on 16 vCPUs (AMD EPYC).", "r²SCAN+rVV10 potentials and edges of a bulk crystal in our DFT code (16 atoms): 16 s on 16 vCPUs (Intel Xeon).", "HSE06 band edges of a bulk crystal in our DFT code (16 atoms): 13 s on 16 vCPUs (AMD EPYC).", "r²SCAN+rVV10 potentials and edges of a bulk crystal in our DFT code (30 atoms): 11 s on 16 vCPUs (AMD EPYC).", "HSE06 band edges of a bulk crystal in our DFT code (30 atoms): 59 s on 60 vCPUs (AMD EPYC).", "r²SCAN+rVV10 relaxation of a slab in our DFT code, 9 runs (120 to 184 atoms): 1,187 to 10,681 s each on 16 vCPUs (Intel Xeon).", "r²SCAN+rVV10 single point of a slab in our DFT code, 6 runs (120 to 184 atoms): 329 to 8,531 s each on 16 vCPUs (Intel Xeon).", "r²SCAN+rVV10 relaxation of a slab in our DFT code (64 atoms): 154 s on 16 vCPUs (Intel Xeon).", "r²SCAN+rVV10 single point of a slab in our DFT code (64 atoms): 81 s on 16 vCPUs (Intel Xeon)."]}